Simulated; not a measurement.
{"title": "Ordered monolayers of R–SH (R = butyl) on bare Ag(111)", "method": "Plane-wave PAW DFT in VASP 6.6.1, at 0 K with no vibrations. rev-vdW-DF2 relaxed the structures, and r²SCAN+rVV10, optB88-vdW and BEEF-vdW are single points on those. The three vdW-DFs use VASP's recommended PAW datasets at 500 eV, and r²SCAN+rVV10 harder ones at 600 eV. The single points have real-space projectors, a dipole correction and on a metal a finer mesh of k-points than the relaxations. Smearing is Gaussian, of 0.15 eV on a metal and otherwise 0.03, and energies are extrapolated to none. At each density, rigid molecules with extended chains were packed from random starts, the learned potential PET-MAD-S with D3 relaxed and varied the best of those, and DFT relaxed the lowest few. The free molecule is the lowest of up to four conformers, with its chain extended.", "known_errors": "This kind of calculation missed our marks against measured monolayers, each of which was compared at its measured density, or else at the one with the lowest energy per molecule. For 33 layers the change of work function was off by 0.5 to 0.6 eV (69 to 87%, by the functional), mostly too negative, which is about as poor as guessing one value. Only 8 of those were measured from a clean face, and there rev-vdW-DF2 was off by 0.4 eV (56%). The tilts of 22 were off by 23° (109%), mostly too large. The thicknesses of 13 were off by 18%, and the densities of 18 by 19%, both mostly too small. The energies are unchecked. A second, harder search of 55 random layers found a packing over 0.1 eV lower for 3 of them, by up to 0.3 eV (16%). It moved their changes of work function, which depend strongly on the packing, by about 0.14 eV (12%) on average, and by up to 1.6 eV. Finer k-points moved 16 layers' energies by at most 0.02 eV (0.3% on average). The layer is a perfect crystal with at most three molecules in its cell, on a flat face. So small a cell can space the heads unevenly, which overstates a layer's crowding. A real layer has disordered chains, domains and pinholes, and may rebuild the face, as thiolates do on Cu, Ag and Au by binding adatoms. The search started from the stated form of the head, with acidic protons free to move, so another form may be lower. No barrier to forming the layer, or to its falling apart, was calculated. The energies leave out the entropy that a gas loses on binding, and any solvent, so they don't by themselves say which density forms. ", "face": {"name": "bare Ag(111)", "made": "The slab was cut from the bulk crystal, with 4 atomic layers. The lowest 2 are held at the bulk's places. It keeps the lattice constants of r²SCAN+rVV10, and was relaxed again in each layer's own cell."}, "molecule": {"formula": "C₄H₁₀S", "smiles": "SCCCC", "R": "butyl"}, "equation": "R–SH → RS* + ½ H₂", "notation": "* marks what is on the face, and a negative energy is downhill from the clean face and the gas. A tilt is from the face's normal, and the thickness runs from the clean face's highest atom to each molecule's highest, both other than H, and is averaged over the cell's molecules. The change of work function is that of the vacuum level over the face, against that under the slab.", "layers": [{"molecules_per_nm²": 5.56, "area_per_molecule_Å²": 18.0, "molecules_in_the_cell": 2, "k_points": "6×9", "energy_of_the_equation_per_molecule_eV": {"rev-vdW-DF2": -0.92, "r²SCAN+rVV10": -1.05, "optB88-vdW": -1.06, "BEEF-vdW": -0.51}, "energy_per_area_in_rev-vdW-DF2_eV_per_nm²": -5.1, "change_of_work_function_eV": {"rev-vdW-DF2": -0.96, "r²SCAN+rVV10": -0.86, "optB88-vdW": -0.91, "BEEF-vdW": -0.7}, "work_function_of_the_clean_slab_eV": {"rev-vdW-DF2": 4.77, "r²SCAN+rVV10": 4.53, "optB88-vdW": 4.79, "BEEF-vdW": 4.65}, "tilt_of_each_tail_degrees": [14, 5], "thickness_Å": 7.1, "gauche_bonds_within_the_cell's_tails": 0, "each_molecule's_bonds_to_the_face_Å": ["S–Ag 2.50, S–Ag 2.56, S–Ag 2.61", "S–Ag 2.52, S–Ag 2.60, S–Ag 3.04"], "packings_relaxed_with_the_potential": 80, "DFT's_other_packings_above_it_eV_per_molecule": [0.04, 0.07]}, {"molecules_per_nm²": 4.63, "area_per_molecule_Å²": 21.6, "molecules_in_the_cell": 1, "k_points": "10×10", "energy_of_the_equation_per_molecule_eV": {"rev-vdW-DF2": -0.97, "r²SCAN+rVV10": -1.11, "optB88-vdW": -1.11, "BEEF-vdW": -0.5}, "energy_per_area_in_rev-vdW-DF2_eV_per_nm²": -4.5, "change_of_work_function_eV": {"rev-vdW-DF2": -0.56, "r²SCAN+rVV10": -0.46, "optB88-vdW": -0.52, "BEEF-vdW": -0.32}, "work_function_of_the_clean_slab_eV": {"rev-vdW-DF2": 4.77, "r²SCAN+rVV10": 4.53, "optB88-vdW": 4.78, "BEEF-vdW": 4.64}, "tilt_of_each_tail_degrees": [43], "thickness_Å": 5.9, "gauche_bonds_within_the_cell's_tails": 0, "each_molecule's_bonds_to_the_face_Å": ["S–Ag 2.52, S–Ag 2.53"], "packings_relaxed_with_the_potential": 52, "DFT's_other_packings_above_it_eV_per_molecule": [0.0, 0.01]}, {"molecules_per_nm²": 3.97, "area_per_molecule_Å²": 25.2, "molecules_in_the_cell": 2, "k_points": "4×9", "energy_of_the_equation_per_molecule_eV": {"rev-vdW-DF2": -0.98, "r²SCAN+rVV10": -1.12, "optB88-vdW": -1.11, "BEEF-vdW": -0.59}, "energy_per_area_in_rev-vdW-DF2_eV_per_nm²": -3.9, "change_of_work_function_eV": {"rev-vdW-DF2": -0.6, "r²SCAN+rVV10": -0.5, "optB88-vdW": -0.54, "BEEF-vdW": -0.37}, "work_function_of_the_clean_slab_eV": {"rev-vdW-DF2": 4.8, "r²SCAN+rVV10": 4.55, "optB88-vdW": 4.81, "BEEF-vdW": 4.67}, "tilt_of_each_tail_degrees": [46, 43], "thickness_Å": 5.8, "gauche_bonds_within_the_cell's_tails": 0, "each_molecule's_bonds_to_the_face_Å": ["S–Ag 2.52, S–Ag 2.52", "S–Ag 2.52, S–Ag 2.53, S–Ag 2.98"], "packings_relaxed_with_the_potential": 76, "DFT's_other_packings_above_it_eV_per_molecule": [0.02, 0.06]}], "between_the_densities": {"molecules_per_nm²_with_the_lowest_energy_per_molecule": {"rev-vdW-DF2": 3.97, "r²SCAN+rVV10": 3.97, "optB88-vdW": 3.97, "BEEF-vdW": 3.97}, "one_density_is_within_0.05_eV_of_the_lowest_in_every_method": true, "energy_of_each_added_molecule_eV": {"from 3.97 to 4.63 per nm²": {"rev-vdW-DF2": -0.9, "r²SCAN+rVV10": -1.0, "optB88-vdW": -1.1, "BEEF-vdW": 0.0}, "from 4.63 to 5.56 per nm²": {"rev-vdW-DF2": -0.7, "r²SCAN+rVV10": -0.8, "optB88-vdW": -0.8, "BEEF-vdW": -0.5}}, "note": "An added molecule's energy is a small difference between two layers, which magnifies their errors several times."}, "structure_of_one_layer": {"molecules_per_nm²": 4.63, "cell_Å": [[-4.324, 2.496, 0.0], [0.0, -4.993, 0.0], [0.0, 0.0, 36.0]], "atoms_Å": ["Ag -1.44 -0.83 1.00 held", "Ag 0.00 -1.66 3.35 held", "Ag -2.87 0.03 5.75", "Ag -1.43 -0.81 8.14", "Ag -2.88 1.66 1.00 held", "Ag -1.44 0.83 3.35 held", "Ag -0.02 -0.02 5.74", "Ag -2.92 1.65 8.16", "Ag 0.00 -3.33 1.00 held", "Ag -2.88 -1.66 3.35 held", "Ag -1.46 -2.49 5.71", "Ag -0.00 -3.34 8.00", "S 2.43 -4.72 10.18", "C 1.21 -3.77 11.20", "C 0.30 -4.69 12.01", "C 0.98 -5.38 13.19", "C 0.02 -6.26 13.98", "H 0.63 -3.11 10.54", "H 1.82 -3.13 11.86", "H -0.54 -4.07 12.38", "H -0.15 -5.44 11.33", "H 1.82 -5.99 12.81", "H 1.42 -4.61 13.85", "H -0.81 -5.67 14.39", "H 0.52 -6.77 14.82", "H -0.42 -7.04 13.33"]}, "run_times": ["rev-vdW-DF2 relaxation of a molecule in VASP, with the learned potential PET-MAD-S choosing the steps, 2 runs (15 atoms): 190 to 277 s each on 32 vCPUs (AMD EPYC).", "single points of a molecule in VASP, in rev-vdW-DF2, optB88-vdW, BEEF-vdW (15 atoms): 207 s on 32 vCPUs (Intel Xeon).", "single points of a molecule in VASP, in r²SCAN+rVV10 (15 atoms): 176 s on 32 vCPUs (Intel Xeon).", "rev-vdW-DF2 relaxation of a molecule in VASP, with the learned potential PET-MAD-S choosing the steps (2 atoms): 160 s on 8 vCPUs (AMD EPYC).", "single points of a molecule in VASP, in rev-vdW-DF2, optB88-vdW, BEEF-vdW (2 atoms): 206 s on 8 vCPUs (AMD EPYC).", "single points of a molecule in VASP, in r²SCAN+rVV10 (2 atoms): 183 s on 8 vCPUs (AMD EPYC).", "search over packings with the learned potential PET-MAD-S and D3, 2 runs (48 to 56 atoms): 273 to 333 s each on 32 vCPUs (AMD EPYC).", "rev-vdW-DF2 relaxation in VASP, with the learned potential PET-MAD-S choosing the steps, 12 runs (12 to 48 atoms): 238 to 2,282 s each on 16 vCPUs (AMD EPYC, Intel Xeon).", "single points in VASP, in rev-vdW-DF2, optB88-vdW, BEEF-vdW, 5 runs (12 to 48 atoms): 1,349 to 2,849 s each on 16 vCPUs (AMD EPYC).", "single points in VASP, in r²SCAN+rVV10, 6 runs (12 to 56 atoms): 1,224 to 3,089 s each on 32 vCPUs (AMD EPYC).", "single points in VASP, in rev-vdW-DF2, with spin, 2 runs (26 to 48 atoms): 597 to 810 s each on 16 vCPUs (AMD EPYC).", "search over packings with the learned potential PET-MAD-S and D3 (26 atoms): 89 s on 16 vCPUs (Intel Xeon).", "rev-vdW-DF2 relaxation in VASP, with the learned potential PET-MAD-S choosing the steps, 3 runs (56 atoms): 1,607 to 2,095 s each on 32 vCPUs (AMD EPYC).", "single points in VASP, in rev-vdW-DF2, optB88-vdW, BEEF-vdW (56 atoms): 3,474 s on 32 vCPUs (AMD EPYC).", "single points in VASP, in rev-vdW-DF2, with spin (56 atoms): 655 s on 32 vCPUs (AMD EPYC)."]}